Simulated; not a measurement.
{"series": "Single impacts of H at 5 eV on monoclinic HfO₂(-111), along the normal, aimed at a point 0.1 Å from the highest atom of the first element in the host's formula", "what_changes": "the surface's ending or coverage, and with it the atoms at the aim", "about": "These values are gathered from the members' own records, and the series may have further members that aren't given here. A pair of members is compared in the methods that have both. The methods disagree on it if two put it in opposite orders, each by more than any stated margin, and it's otherwise too close to tell if one is within that margin. Signs are counted likewise. A percentage is null where the mean size is within the margin. Agreement between methods doesn't show that they're right.", "quantities": [{"quantity": "the share of its energy that the projectile takes away, in %", "methods_and_checks": ["Each value is from one trajectory of a neutral atom into a slab at rest, by Born–Oppenheimer dynamics in VASP in the functional that is named. It hasn't been checked against measurements. The periodic cells are small, which can change what leaves and the damage. Such cells were tested against much larger ones with Ar, on a learned potential. Where either cell lost an atom off its top, both lost as many in about 70%. The counts of broken bonds differed by 28% of their mean. Bonds are judged by distance."], "members": [{"member": "bare monoclinic HfO₂(-111)", "note": "In r²SCAN: The H is reflected, and keeps 4.79 eV (95.9% of its energy). Nothing else leaves within 79 fs. No bond is left broken or new. Its own record lists a doubt.", "r²SCAN": 95.9}, {"member": "fluorinated monoclinic HfO₂(-111), with 18.3 F per nm²", "note": "In r²SCAN: The H is reflected, and keeps 4.27 eV (85.4% of its energy). Nothing else leaves within 103 fs. No bond is left broken or new. Its own record lists a doubt.", "r²SCAN": 85.4}]}, {"quantity": "the projectile's greatest depth beneath the top layer of Hf atoms, in Å", "methods_and_checks": ["Each value is from one trajectory of a neutral atom into a slab at rest, by Born–Oppenheimer dynamics in VASP in the functional that is named. It hasn't been checked against measurements. That layer's height is the one above which the slab at rest has about one such atom per 30 Å²."], "members": [{"member": "bare monoclinic HfO₂(-111)", "note": "Its highest Hf, which is bonded to 6 O, lies 0.3 Å above that layer, and its highest atom of any kind 1.2 Å. Its own record lists a doubt.", "r²SCAN": -1.52}, {"member": "fluorinated monoclinic HfO₂(-111), with 18.3 F per nm²", "note": "Its highest Hf, which is bonded to 3 O and 5 F, lies 0.3 Å above that layer, and its highest atom of any kind 2.1 Å. Its own record lists a doubt.", "r²SCAN": -1.67}]}, {"quantity": "the greatest kinetic energy of any of the slab's atoms, in eV", "methods_and_checks": ["Each value is from one trajectory of a neutral atom into a slab at rest, by Born–Oppenheimer dynamics in VASP in the functional that is named. It hasn't been checked against measurements."], "members": [{"member": "bare monoclinic HfO₂(-111)", "note": "Its own record lists a doubt.", "r²SCAN": 0.11}, {"member": "fluorinated monoclinic HfO₂(-111), with 18.3 F per nm²", "note": "Its own record lists a doubt.", "r²SCAN": 0.46}]}, {"quantity": "the potential energy at the step with the greatest force on the projectile, in eV", "methods_and_checks": ["Single points in VASP on structures from one r²SCAN trajectory for each member, counted from the slab at rest and the projectile far away. All the methods share those structures, and what an impact leaves is partly chance, so their agreement doesn't make a jump between members a trend. No such energy has been checked against a measurement."], "members": [{"member": "bare monoclinic HfO₂(-111)", "note": "Its own record lists a doubt.", "r²SCAN": 4.91, "r²SCAN+rVV10": 4.88, "PBEsol": 4.73, "RPBE": 5.12}, {"member": "fluorinated monoclinic HfO₂(-111), with 18.3 F per nm²", "note": "Its own record lists a doubt.", "r²SCAN": 2.81, "r²SCAN+rVV10": 2.77, "PBEsol": 2.64, "RPBE": 3.15}], "agreement": {"margin": 0.2, "all methods": {"on_each_member's_sign": {"agree": 2, "disagree": 0}, "on_each_pair's_order": {"agree": 1, "disagree": 0}}, "r²SCAN+rVV10 against r²SCAN": {"on_each_member's_sign": {"agree": 2, "disagree": 0}, "on_each_pair's_order": {"agree": 1, "disagree": 0}, "mean_difference": -0.035, "mean_absolute_difference_as_percent_of_the_mean_size": 0.9, "mean_absolute_difference_in_changes_between_members_as_percent_of_their_mean_size": 0.5}, "PBEsol against r²SCAN": {"on_each_member's_sign": {"agree": 2, "disagree": 0}, "on_each_pair's_order": {"agree": 1, "disagree": 0}, "mean_difference": -0.175, "mean_absolute_difference_as_percent_of_the_mean_size": 4.5, "mean_absolute_difference_in_changes_between_members_as_percent_of_their_mean_size": 0.5}, "RPBE against r²SCAN": {"on_each_member's_sign": {"agree": 2, "disagree": 0}, "on_each_pair's_order": {"agree": 1, "disagree": 0}, "mean_difference": 0.275, "mean_absolute_difference_as_percent_of_the_mean_size": 7.1, "mean_absolute_difference_in_changes_between_members_as_percent_of_their_mean_size": 6.2}}}]}